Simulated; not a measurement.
{"property": "segregation of a dopant, solute or vacancy to a planar fault", "host": "RhAl", "host_structure": "B2", "fault": "antiphase boundary on (1 1 0), with a shift of 1/2[1 -1 1]", "guest": "Mg on a site of Rh", "series": ["Guests on sites of Rh at the antiphase boundary on (1 1 0), with a shift of 1/2[1 -1 1] in B2 RhAl"], "definition": "A segregation energy is that of the cell with the guest at a site, less that with it at the reference, 11.6 Å from the fault's middle. A negative one means that the fault binds the guest. As the clean fault relaxed, its two sides moved 0.8 Å sideways from the ideal structure's.", "method": "r²SCAN, with plane waves and PAW, in a fixed periodic cell of 132 sites, in which the faults lie 23 Å apart and the guest 8.4 Å from its images. The learned potential PET-MAD, which knows no charge, relaxed 15 starts, with the guest or its neighbours pushed off each site. r²SCAN relaxed every atom, from each ideal site, keeping each start's symmetry. The plane waves faded out smoothly about a cutoff of 450 eV, with Gaussian smearing of 0.2 eV, and energies are taken to zero width. It was relaxed on 3×3×1 k-points, and its energy is on 9×8×2. The DFT code's search for lower electronic states ran on each final structure, on the coarser mesh, and included magnetic ones. PBEsol and RPBE repeated the main sites as single points on r²SCAN's structures, at 360 and 360 eV. The structures were scaled by 0.998 for PBEsol and 1.014 for RPBE, which brings the pure host to that functional's own volume. There is no spin–orbit coupling, and no vibration or temperature. Neighbours are listed out to 3.15 Å, or to 1.22 times the nearest one's distance if that is more.", "known_errors": "These segregation energies haven't been checked against measurements. Wider or longer cells, or denser k-meshes, moved the energies of ten substitutional solutes in nonmagnetic elemental metals by 0.005 eV (5%) on average, and at most by 0.02. Larger cells weren't tried in compounds. A search with three times the starts and no symmetry changed one of 13 cases drawn at random, none of them an interstitial, by over 0.01 eV. That was Ni in TiN, by 0.06, which can leave its site in several directions. A metal's expansion is an estimate, corrected by the finer mesh's stress and a guessed stiffness, and can differ by 0.05 Å from its relaxed structure's.", "segregation_energy_on_the_site_nearest_the_fault's_middle_eV": {"r2SCAN": -1.201, "PBEsol": -1.163, "RPBE": -1.105}, "agreement": "The methods agree on the sign. They span 0.096, or 8% of their mean size.", "sites": [{"height_ang": 1.15, "segregation_energy_eV": {"r2SCAN": -1.201, "PBEsol": -1.163, "RPBE": -1.105}, "r2SCAN": {"without_the_guest": {"neighbours_ang": "2 Al at 2.518, 1 Al at 2.560, 2 Al at 2.568, 2 Al at 2.594, 1 Rh at 2.924, 2 Rh at 2.979, 2 Rh at 2.995, 1 Rh at 3.028", "bader_charge_e": -2.16}, "neighbours_ang": "2 Al at 2.662, 1 Al at 2.701, 2 Rh at 2.758, 2 Al at 2.763, 2 Al at 2.804, 2 Rh at 2.906, 1 Rh at 2.988, 1 Rh at 3.058", "move_off_the_site_ang": 0.23, "bader_charge_e": 1.58, "segregation_on_the_coarser_mesh_eV": -1.211}}, {"height_ang": 3.26, "segregation_energy_eV": {"r2SCAN": -0.222, "PBEsol": -0.211, "RPBE": -0.233}, "r2SCAN": {"without_the_guest": {"neighbours_ang": "2 Al at 2.539, 4 Al at 2.580, 2 Al at 2.648, 1 Rh at 2.924, 1 Rh at 2.955, 1 Rh at 2.972, 2 Rh at 2.979, 1 Rh at 3.028", "bader_charge_e": -2.08}, "neighbours_ang": "2 Al at 2.684, 2 Al at 2.697, 4 Al at 2.718, 1 Rh at 2.784, 1 Rh at 2.908, 2 Rh at 2.923, 1 Rh at 2.994, 1 Rh at 2.999", "move_off_the_site_ang": 0.11, "bader_charge_e": 1.58, "segregation_on_the_coarser_mesh_eV": -0.253}}, {"height_ang": 5.34, "segregation_energy_eV": {"r2SCAN": 0.028}, "r2SCAN": {"without_the_guest": {"neighbours_ang": "2 Al at 2.559, 4 Al at 2.580, 2 Al at 2.621, 1 Rh at 2.955, 2 Rh at 2.971, 3 Rh at 2.978", "bader_charge_e": -2.09}, "neighbours_ang": "2 Al at 2.667, 2 Al at 2.672, 2 Al at 2.683, 2 Al at 2.691, 1 Rh at 2.885, 1 Rh at 2.908, 2 Rh at 2.930, 2 Rh at 2.992", "move_off_the_site_ang": 0.06, "bader_charge_e": 1.58, "segregation_on_the_coarser_mesh_eV": 0.018}}, {"height_ang": 9.54, "segregation_energy_eV": {"r2SCAN": 0.004}, "r2SCAN": {"without_the_guest": {"neighbours_ang": "6 Al at 2.579, 2 Al at 2.587, 3 Rh at 2.974, 3 Rh at 2.979", "bader_charge_e": -2.13}, "neighbours_ang": "4 Al at 2.657, 4 Al at 2.663, 2 Rh at 2.939, 2 Rh at 2.952, 2 Rh at 2.970", "move_off_the_site_ang": 0.01, "bader_charge_e": 1.58, "segregation_on_the_coarser_mesh_eV": 0.004}}, {"height_ang": 11.64, "role": "the reference", "stands_at_eV": 0.0, "r2SCAN": {"without_the_guest": {"neighbours_ang": "8 Al at 2.580, 6 Rh at 2.978", "bader_charge_e": -2.14}, "neighbours_ang": "4 Al at 2.656, 4 Al at 2.662, 2 Rh at 2.939, 4 Rh at 2.963", "move_off_the_site_ang": 0.0, "bader_charge_e": 1.58}}], "relaxation_volume_at_the_reference_from_the_cell's_pressure_r2SCAN_ang3": 5.6, "clean_fault_r2SCAN": {"energy_mJ_per_m2": 744, "expansion_along_the_normal_ang": 0.2, "volume_for_each_site_ang3": 13.33}, "perfect_crystal_r2SCAN": {"space_group": "Pm-3m (221)", "unstrained_cell_to_which_the_indices_refer": {"a_ang": 2.979, "b_ang": 2.979, "c_ang": 2.979, "alpha": 90.0, "beta": 90.0, "gamma": 90.0}, "bulk_modulus_at_fixed_shape_and_sites_GPa": 213}, "structures_r2SCAN": {"about": "The atoms are those nearest the guest, in Å from it, with z along the fault's normal.", "cell_ang": [[0.0, 8.425, 0.0], [-8.936, 0.0, 0.0], [-1.489, 0.828, 23.366]], "at_a_height_of_1.15_ang": ["Mg 0.000 0.000 0.000", "Al -1.609 -2.117 0.099", "Al 1.609 -2.118 0.100", "Al -0.005 1.328 -2.352", "Rh 1.488 -0.827 -2.168", "Rh -1.490 -0.826 -2.169", "Al -1.533 0.054 2.298", "Al 1.533 0.054 2.299", "Al -1.578 2.315 0.112", "Al 1.579 2.315 0.111", "Rh 2.893 0.134 0.214", "Rh -2.897 0.134 0.216", "Rh 0.001 -1.998 2.222", "Rh 0.001 2.110 2.214", "Al -0.004 -2.929 -2.109", "Al 2.970 1.260 -2.116", "Al -2.978 1.260 -2.116", "Rh 0.000 -4.089 0.188", "Rh 1.483 3.357 -2.214", "Rh -1.488 3.358 -2.214", "Rh -2.985 -2.048 2.298", "Rh 2.987 -2.048 2.298", "Al -0.003 -0.797 -4.239", "Rh -2.980 2.162 2.297", "Rh 2.982 2.162 2.297", "Rh 0.000 0.048 4.369", "Al 2.997 -2.962 -2.138", "Al -3.005 -2.962 -2.138"], "at_the_reference": ["Mg 0.000 0.000 0.000", "Al -1.532 2.170 0.000", "Al -1.532 -2.170 0.000", "Al 1.532 2.170 0.000", "Al 1.532 -2.170 0.000", "Al -1.532 0.001 2.176", "Al -1.532 0.000 -2.177", "Al 1.532 0.000 2.177", "Al 1.532 -0.001 -2.176", "Rh 2.939 0.000 0.000", "Rh -2.939 0.000 0.000", "Rh 0.000 2.093 -2.095", "Rh 0.000 -2.093 2.095", "Rh 0.000 -2.095 -2.095", "Rh 0.000 2.095 2.095", "Rh 0.000 4.213 0.000", "Rh 0.000 -0.001 -4.216", "Rh 0.000 0.001 4.216", "Rh -2.983 2.110 -2.114", "Rh 2.983 -2.110 2.114", "Rh -2.984 -2.110 2.114", "Rh 2.984 2.110 -2.114", "Rh 2.983 2.112 2.115", "Rh -2.983 -2.112 -2.115", "Rh -2.984 2.112 2.115", "Rh 2.984 -2.112 -2.115"]}, "run_times": ["r²SCAN relaxation of the perfect crystal, in the DFT code (2 atoms): 13 s on 8 vCPUs (AMD EPYC).", "a search of a boundary's structures on the learned potential PET-MAD (22 atoms): 45 s on 16 vCPUs (AMD EPYC).", "r²SCAN relaxation of a fault, with single points of it and of the perfect crystal, in the DFT code (22 atoms): 514 s on 16 vCPUs (AMD EPYC).", "a search of a guest's sites and forms on the learned potential PET-MAD (132 atoms): 50 s on 16 vCPUs (AMD EPYC).", "r²SCAN runs of the wide cell without a guest, in the DFT code, 2 runs (132 atoms): 329 to 421 s each on 16 vCPUs (AMD EPYC, AMD EPYC 9755).", "r²SCAN relaxation and single point of a guest at one site, in the DFT code, 5 runs (132 atoms): 859 to 2,724 s each on 16 vCPUs (AMD EPYC, Intel Xeon, Intel Xeon 6975P-C).", "PBEsol search for the perfect crystal's volume, in the DFT code (2 atoms): 5 s on 8 vCPUs (AMD EPYC).", "PBEsol single points on r²SCAN's structures, in the DFT code, 3 runs (132 atoms): 379 to 781 s each on 16 vCPUs (AMD EPYC, AMD EPYC 9755, Intel Xeon 6975P-C).", "RPBE search for the perfect crystal's volume, in the DFT code (2 atoms): 7 s on 8 vCPUs (AMD EPYC).", "RPBE single points on r²SCAN's structures, in the DFT code, 3 runs (132 atoms): 481 to 1,028 s each on 16 vCPUs (AMD EPYC 9755, Intel Xeon 6975P-C)."]}